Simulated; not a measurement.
{"formula": "Hf5PdSb3", "space_group": "P6_3/mcm", "property": "Bader charges", "method": {"name": "r²SCAN, with Bader's analysis of the density", "program": "our DFT code", "known_error": "In our tests on over 100 crystals, our DFT code's and VASP's mean charges of an element differed by 0.01 e in the median, and by about 0.3 e at most, in perchlorates, where our DFT code's match a calculation with all the electrons."}, "notes": ["Sites are numbered by element in the order of the structure's list, and are given only where an element's atoms differ by 0.05 e or more.", "A Bader charge is not an oxidation state: in a salt it's usually smaller, and in an alloy it also counts how the atoms share the space.", "Our own script averages the atoms' charges, and gives any maximum of the density on a bond between two like atoms of a non-metal or metalloid to those atoms.", "Electrons between the atoms, as in an electride, count as an atom's unless the density has a maximum there.", "The values leave out spin–orbit coupling."], "structure": {"cell": {"a": 8.621, "c": 5.737}, "sites": [["Hf", "4d", "1/3", "2/3", 0], ["Hf", "6g", 0.2724, 0, 0.25], ["Pd", "2b", 0, 0, 0], ["Sb", "6g", 0.6164, 0, 0.25]], "relaxed_in": "r²SCAN", "starting_structure": "a guess, made by putting other elements into another crystal's structure, and relaxing or resizing it with learned potentials"}, "values": {"mean_charges_e": {"Hf": 1.2, "Pd": -1.38, "Sb": -1.54}, "charges_of_unlike_sites_e": {"Hf1": 0.89, "Hf2": 1.41}, "mean_basin_volumes_Å3": {"Hf": 16.0, "Pd": 21.0, "Sb": 27.9}}, "ground_state": {"method": "r²SCAN", "program": "our DFT code", "energy_above_hull_meV_per_atom": 10, "magnetic_order": "none"}, "run_times": {"this_property": ["Our DFT code, r²SCAN single point with Bader charges (18 atoms, 324 k-points): 39 s on 16 vCPUs (Intel Xeon)."]}}